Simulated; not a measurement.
{"series": "Diffusion of Cr in place of Co, with one Co vacancy, along grain boundaries of CoAl (CsCl type)", "what_changes": "the boundary", "about": "These values are gathered from the members' own records, and the series may have further members that aren't given here. A pair of members is compared in the methods that have both. The methods disagree on it if two put it in opposite orders, each by more than any stated margin, and it's otherwise too close to tell if one is within that margin. Signs are counted likewise. A percentage is null where the mean size is within the margin. Agreement between methods doesn't show that they're right.", "quantities": [{"quantity": "migration barrier in the easiest direction, in eV", "methods_and_checks": ["Each migration barrier counts from the lowest state in its own cell, so a boundary that binds the mover can have a higher one than the crystal and still carry more. A migration barrier leaves out the cost of forming the defect. Antisites weren't sought beside a guest, while one of the host's own defects stands for any small group that was found with that atom less or more. Too few measurements could be compared to pass or fail our migration barriers in conducting compounds. The mean error of r²SCAN was 1.56 eV for 3 loosely measured activation energies of guests in films of TiN (205% of their size, with all of ours too high). Such measurements disagree widely, and a film may have open gaps between its grains."], "members": [{"member": "Σ3 (112)[1-10] symmetric tilt boundary"}, {"member": "Σ5 (310)[001] symmetric tilt boundary"}]}, {"quantity": "segregation energy of the lowest state, in eV (negative where it's bound)", "methods_and_checks": ["Each migration barrier counts from the lowest state in its own cell, so a boundary that binds the mover can have a higher one than the crystal and still carry more. A migration barrier leaves out the cost of forming the defect. Antisites weren't sought beside a guest, while one of the host's own defects stands for any small group that was found with that atom less or more. Too few measurements could be compared to pass or fail our migration barriers in conducting compounds. The mean error of r²SCAN was 1.56 eV for 3 loosely measured activation energies of guests in films of TiN (205% of their size, with all of ours too high). Such measurements disagree widely, and a film may have open gaps between its grains."], "members": [{"member": "Σ3 (112)[1-10] symmetric tilt boundary"}, {"member": "Σ5 (310)[001] symmetric tilt boundary"}]}, {"quantity": "migration barrier in the easiest direction less the perfect crystal's, in eV", "methods_and_checks": ["Each migration barrier counts from the lowest state in its own cell, so a boundary that binds the mover can have a higher one than the crystal and still carry more. A migration barrier leaves out the cost of forming the defect. Antisites weren't sought beside a guest, while one of the host's own defects stands for any small group that was found with that atom less or more. Too few measurements could be compared to pass or fail our migration barriers in conducting compounds. The mean error of r²SCAN was 1.56 eV for 3 loosely measured activation energies of guests in films of TiN (205% of their size, with all of ours too high). Such measurements disagree widely, and a film may have open gaps between its grains."], "members": [{"member": "Σ3 (112)[1-10] symmetric tilt boundary"}, {"member": "Σ5 (310)[001] symmetric tilt boundary"}]}, {"quantity": "activation energy of that mover's dilute flux in the easiest direction less the perfect crystal's, in eV (with the segregation energy counted)", "methods_and_checks": ["Each migration barrier counts from the lowest state in its own cell, so a boundary that binds the mover can have a higher one than the crystal and still carry more. A migration barrier leaves out the cost of forming the defect. Antisites weren't sought beside a guest, while one of the host's own defects stands for any small group that was found with that atom less or more. Too few measurements could be compared to pass or fail our migration barriers in conducting compounds. The mean error of r²SCAN was 1.56 eV for 3 loosely measured activation energies of guests in films of TiN (205% of their size, with all of ours too high). Such measurements disagree widely, and a film may have open gaps between its grains."], "members": [{"member": "Σ3 (112)[1-10] symmetric tilt boundary"}, {"member": "Σ5 (310)[001] symmetric tilt boundary"}]}]}